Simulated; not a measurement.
{"formula": "CsBeH3", "space_group": "C2/m", "property": "Bader charges", "method": {"name": "r²SCAN, with Bader's analysis of the density", "program": "our DFT code", "known_error": "In our tests on over 100 crystals, our DFT code's and VASP's mean charges of an element differed by 0.01 e in the median, and by about 0.3 e at most, in perchlorates, where our DFT code's match a calculation with all the electrons."}, "notes": ["A Bader charge is not an oxidation state: in a salt it's usually smaller, and in an alloy it also counts how the atoms share the space.", "Our own script averages the atoms' charges, and gives any maximum of the density on a bond between two like atoms of a non-metal or metalloid to those atoms.", "The remaining notes are on the crystal's structure and ground state.", "The gap in r²SCAN is typically 20 to 30% too narrow, by our tests."], "values": {"mean_charges_e": {"Cs": 0.83, "Be": 1.63, "H": -0.82}, "mean_basin_volumes_Å3": {"Cs": 38.2, "Be": 2.2, "H": 14.8}}, "structure": {"cell": {"a": 9.689, "b": 7.237, "c": 4.843, "beta": 92.97}, "sites": [["Cs", "4i", 0.1864, 0, 0.3304], ["Be", "4g", 0, 0.3557, 0], ["H", "4i", 0.4156, 0, 0.8482], ["H", "8j", 0.082, 0.2476, 0.8266]], "relaxed_in": "r²SCAN", "starting_structure": "a guess, made by putting other elements into another crystal's structure, and relaxing or resizing it with learned potentials"}, "ground_state": {"method": "r²SCAN", "program": "our DFT code", "energy_above_hull_meV_per_atom": 0, "magnetic_order": "none"}, "run_times": {"this_property": ["Our DFT code, r²SCAN single point with Bader charges (10 atoms, 216 k-points): 9 s on 4 vCPUs (Intel Xeon)."]}}